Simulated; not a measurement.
{"material": "amorphous Si₅₅Ta₄₅ oxynitride with 18% N", "family": "silicate, aluminate and oxynitride glasses", "design": {"Al": 0, "Mg": 0, "Sr": 0, "La": 0, "Y": 0, "Sc": 0, "Ta": 45, "Ti": 0, "nitrogen": 18}, "nominal_atomic_percent": {"Si": 18.08, "Ta": 14.8, "O": 55.04, "N": 12.08}, "method": "One small cell of this glass, which a learned potential quenched from the melt. r²SCAN in the DFT code relaxed the atoms without spin, in a cell whose volume the potential had set, and HSE06 was run on the result. A gap lies between a cell's highest filled and lowest empty levels at Γ, so tail and defect states count. The formation energy is from the elements' crystals and O₂ and N₂ molecules, with no correction. The quench is many orders of magnitude faster than any real melt's, and the glass has no hydrogen or pores, so a deposited film may be denser or lighter. This composition may crystallise, unmix or lose nitrogen when it is really melted.", "check_against_measurements": "None of these values has been checked against measurements.", "atoms_in_the_cell": {"N": 10, "O": 45, "Si": 15, "Ta": 12}, "shows_crystalline_order": false, "formation_energy_ev_per_atom": -2.507, "r2scan_gap_ev": 3.245, "hse06_gap_ev": 4.142, "relaxation": {"converged": true, "steps": 9, "energy_change_ev": -0.308, "largest_force_left_ev_per_angstrom": 0.047}, "structure_from_the_learned_potential": {"cubic_cell_side_angstrom": 10.743, "positions_angstrom": {"N": [[0.396, 0.935, 1.396], [10.249, 0.721, 4.32], [3.98, 6.406, 8.752], [1.325, 8.021, 8.239], [7.117, 1.634, 4.822], [5.026, 6.134, 6.197], [9.033, 7.409, 8.489], [5.288, 6.87, 0.048], [9.758, 5.921, 2.438], [3.464, 1.338, 0.737]], "O": [[2.686, 0.214, 7.334], [2.875, 5.374, 0.33], [9.49, 1.455, 6.963], [6.341, 1.711, 0.352], [7.46, 7.94, 6.288], [4.084, 9.077, 9.488], [5.108, 0.736, 3.285], [0.25, 1.509, 9.033], [1.658, 5.188, 2.738], [5.02, 1.405, 8.564], [9.295, 8.163, 0.803], [6.807, 5.974, 2.221], [5.601, 10.006, 5.455], [10.1, 7.724, 5.823], [1.915, 2.798, 6.565], [10.641, 8.665, 2.893], [4.434, 1.513, 5.681], [5.447, 7.799, 4.013], [6.962, 8.663, 1.891], [4.459, 9.216, 1.629], [2.84, 2.443, 9.212], [5.436, 3.857, 4.549], [8.832, 2.517, 1.062], [2.331, 5.804, 6.484], [10.724, 5.094, 7.668], [2.271, 10.508, 3.28], [9.497, 10.079, 8.745], [8.517, 9.502, 4.564], [4.4, 3.739, 7.112], [3.629, 6.819, 2.331], [3.694, 8.182, 6.723], [7.776, 10.329, 6.938], [4.937, 4.1, 10.238], [8.322, 10.742, 0.982], [0.142, 4.8, 4.787], [1.796, 10.378, 9.954], [8.021, 4.161, 3.738], [7.255, 9.108, 10.075], [1.099, 7.154, 1.181], [8.348, 1.535, 9.436], [8.168, 6.812, 4.232], [6.012, 8.153, 8.128], [0.686, 3.154, 0.318], [7.021, 4.063, 6.274], [10.576, 3.292, 2.804]], "Si": [[5.418, 4.506, 6.101], [3.652, 6.555, 7.107], [2.338, 6.172, 1.639], [5.599, 0.767, 4.85], [4.251, 5.586, 10.229], [8.643, 8.02, 5.149], [4.994, 7.739, 9.343], [7.017, 3.372, 4.752], [10.421, 2.5, 1.426], [7.946, 1.417, 0.261], [0.15, 4.819, 3.141], [7.991, 9.157, 0.775], [8.136, 5.68, 3.092], [9.569, 0.941, 8.509], [10.359, 7.456, 1.808]], "Ta": [[0.373, 10.537, 2.987], [1.081, 4.429, 6.34], [4.718, 2.22, 10.226], [3.79, 0.048, 2.177], [1.551, 1.494, 10.441], [3.585, 1.956, 7.301], [7.931, 8.921, 8.283], [5.542, 8.096, 5.828], [2.52, 9.451, 8.484], [8.662, 0.527, 5.466], [10.579, 7.063, 7.577], [5.485, 7.429, 2.027]]}}, "structure_relaxed_by_dft": {"cubic_cell_side_angstrom": 10.743, "positions_angstrom": {"N": [[0.388, 0.948, 1.443], [10.309, 0.679, 4.348], [3.979, 6.378, 8.714], [1.205, 8.107, 8.225], [7.168, 1.63, 4.824], [5.096, 6.1, 6.165], [9.007, 7.393, 8.564], [5.231, 6.887, 0.043], [9.752, 5.943, 2.435], [3.48, 1.352, 0.741]], "O": [[2.655, 0.216, 7.43], [2.82, 5.416, 0.28], [9.514, 1.43, 6.943], [6.382, 1.727, 0.343], [7.433, 7.908, 6.302], [3.98, 9.024, 9.498], [5.125, 0.8, 3.303], [0.228, 1.511, 9.061], [1.65, 5.176, 2.683], [4.997, 1.406, 8.59], [9.29, 8.17, 0.784], [6.779, 5.995, 2.217], [5.656, 9.991, 5.408], [10.04, 7.689, 5.867], [1.903, 2.795, 6.615], [10.613, 8.693, 2.895], [4.47, 1.447, 5.743], [5.442, 7.774, 3.985], [6.947, 8.667, 1.823], [4.456, 9.239, 1.627], [2.846, 2.47, 9.241], [5.456, 3.808, 4.542], [8.842, 2.528, 1.049], [2.385, 5.748, 6.448], [0.031, 5.084, 7.694], [2.338, 10.502, 3.269], [9.525, 10.057, 8.702], [8.515, 9.481, 4.557], [4.45, 3.696, 7.097], [3.63, 6.811, 2.293], [3.72, 8.125, 6.674], [7.828, 10.301, 6.911], [4.89, 4.1, 10.24], [8.358, 0.006, 0.995], [0.185, 4.828, 4.787], [1.713, 10.389, 10.097], [8.017, 4.179, 3.702], [7.272, 9.193, 10.044], [1.086, 7.192, 1.182], [8.357, 1.503, 9.423], [8.141, 6.801, 4.232], [5.989, 8.194, 8.147], [0.682, 3.174, 0.371], [7.078, 4.052, 6.244], [10.536, 3.308, 2.843]], "Si": [[5.469, 4.472, 6.088], [3.717, 6.505, 7.061], [2.315, 6.193, 1.607], [5.64, 0.766, 4.855], [4.213, 5.589, 10.209], [8.607, 8.001, 5.155], [4.945, 7.73, 9.312], [7.042, 3.369, 4.729], [10.41, 2.5, 1.468], [7.984, 1.411, 0.25], [0.145, 4.839, 3.134], [8.006, 9.179, 0.737], [8.12, 5.697, 3.068], [9.569, 0.914, 8.494], [10.349, 7.488, 1.808]], "Ta": [[0.431, 10.537, 2.996], [1.102, 4.428, 6.353], [4.741, 2.219, 10.257], [3.829, 0.088, 2.18], [1.536, 1.582, 10.418], [3.574, 1.94, 7.313], [7.924, 8.912, 8.266], [5.531, 8.086, 5.795], [2.391, 9.503, 8.618], [8.703, 0.489, 5.453], [10.523, 7.061, 7.61], [5.474, 7.444, 1.998]]}}, "run_times": ["a learned potential's quench at 7 K/ps in LAMMPS, 4 melts to a run, 4 runs (401 to 402 atoms): 3,228 to 3,388 s each on 4 vCPUs (AMD EPYC).", "a learned potential's quench of 6 small cells in LAMMPS (82 atoms): 181 s on 4 vCPUs (AMD EPYC).", "r²SCAN relaxation, 6 runs (82 atoms): 61 to 123 s each on 16 vCPUs (AMD EPYC, Intel Xeon).", "r²SCAN single point, 6 runs (82 atoms): 7 to 10 s each on 16 vCPUs (AMD EPYC, Intel Xeon).", "HSE06 single point, 6 runs (82 atoms): 21 to 37 s each on 16 vCPUs (Intel Xeon)."]}